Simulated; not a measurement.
{"property": "ideal tensile strength", "host": "NbN", "host_structure": "rock-salt", "load": "tension along [1 1 1]", "hydrostatic_pressure_GPa": 8, "series": ["The ideal strength of rock-salt NbN in tension along [1 1 1], by pressure"], "definition": "The crystal is stretched along [1 1 1], which is z, with its atoms and the other five stresses relaxed. The x axis is along [1 -1 0]. The pressure, which is negative in tension, is applied first and kept. Strains are from that state, and stresses are beyond it. The ideal strength is the first peak of the true stress against the engineering strain, along a path that keeps the cell's periodicity and the symmetry that the load leaves. It is an upper bound for a crystal with no defects, and real ones usually fail far below it.", "method": "r²SCAN, PBEsol and RPBE each relaxed the crystal and followed its own path, in VASP 6.6.1 (a patched build), in a cell of 2 atoms with 6,859 k-points and Methfessel–Paxton smearing of 0.2 eV. All values are from plane waves to 600 eV and the PAW datasets Nb_sv_GW and N_GW_new. Stresses were corrected for the basis's Pulay stress. An optimiser of ours relaxed whatever the load's symmetry leaves free, until what was left should change the stress by about 1% or 0.02 GPa, though a point, even the peak, can be some 6% high where the crystal is about to give way. The highest point was then nudged, within that symmetry, and relaxed again more tightly. A fall of under 2% or 0.12 GPa isn't counted as a peak. The peak is the highest calculated point, so its strain can be off by half a step, and its stress can be about 2% low. The runs had no spin, and at the highest stress a start from parallel moments found no lower state. There is no spin–orbit coupling, zero-point motion or temperature.", "known_errors": "Values of this sort haven't been checked against measurements. In a sample of cases, a finer k-mesh with less smearing moved most peaks by under 1%, but several metals' by up to 7%. Where a curve pauses, the mesh can also decide whether that pause counts as the first peak, and so change the value severalfold. Single points in a second code, our DFT code, on the same structures gave most peak stresses within 2%, and all over 1 GPa within 6%. A metal's first slope is less certain than its peak. ", "doubts": ["Some of these results are doubtful; see the notes after them."], "peak_stress_GPa": {"r2SCAN": 111.5, "PBEsol": 112.3, "RPBE": 99.6}, "agreement": "The methods span 12.7 GPa, or 12% of their mean size.", "strain_at_the_peak_percent": {"r2SCAN": 55.0, "PBEsol": 52.5, "RPBE": 52.5}, "how_the_path_ends": {"r2SCAN, PBEsol and RPBE": "The stress passes through a smooth peak."}, "earlier_instability": "Whether a distortion that the path forbids sets in earlier wasn't tested.", "unstrained_crystal": {"space_group": "Fm-3m (225)", "conventional_cell_to_which_the_indices_refer": {"r2SCAN": {"a_ang": 4.377}, "PBEsol": {"a_ang": 4.347}, "RPBE": {"a_ang": 4.404}}, "structure_r2SCAN": {"cell_ang": [[-1.547, -0.893, 2.527], [1.547, -0.893, 2.527], [0.0, 1.787, 2.527]], "atoms_ang": ["Nb 0.000 0.000 0.000", "N 0.000 0.000 3.790"]}}, "path_r2SCAN": {"columns": ["strain_percent", "stress_GPa", "enthalpy_meV_per_atom", "volume_change_percent", "strain_along_x_percent", "strain_along_y_percent", "the_Nb–N_bond_that_stretches_most_ang"], "rows": ["0.0 | 0.04 | 0.0 | 0.0 | 0.0 | 0.0 | 2.188", "1.0 | 1.86 | 0.6 | 0.2 | -0.4 | -0.4 | 2.19", "2.5 | 4.88 | 3.8 | 0.4 | -1.0 | -1.0 | 2.192", "5.0 | 10.5 | 16.0 | 1.0 | -1.9 | -1.9 | 2.198", "7.5 | 15.2 | 36.1 | 1.5 | -2.8 | -2.8 | 2.204", "10.0 | 18.9 | 62.3 | 1.9 | -3.7 | -3.7 | 2.211", "10.6 | 19.2 | 69.6 | 2.0 | -4.0 | -4.0 | 2.213", "11.2 | 19.6 | 76.8 | 2.0 | -4.2 | -4.2 | 2.214", "12.5 | 20.9 | 91.8 | 2.2 | -4.7 | -4.7 | 2.218", "15.0 | 26.4 | 126.2 | 2.8 | -5.5 | -5.5 | 2.228", "17.5 | 33.9 | 169.7 | 3.5 | -6.1 | -6.1 | 2.24", "20.0 | 42.3 | 224.1 | 4.5 | -6.7 | -6.7 | 2.254", "22.5 | 51.2 | 290.3 | 5.7 | -7.1 | -7.1 | 2.269", "25.0 | 60.2 | 368.5 | 6.9 | -7.5 | -7.5 | 2.286", "27.5 | 68.6 | 458.4 | 8.3 | -7.8 | -7.8 | 2.304", "30.0 | 76.1 | 558.5 | 9.6 | -8.2 | -8.2 | 2.321", "32.5 | 83.4 | 668.0 | 10.9 | -8.5 | -8.5 | 2.34", "35.0 | 90.2 | 786.7 | 12.6 | -8.7 | -8.7 | 2.36", "37.5 | 96.2 | 913.6 | 14.3 | -8.8 | -8.8 | 2.381", "40.0 | 101.2 | 1047.6 | 15.9 | -9.0 | -9.0 | 2.403", "42.5 | 105.4 | 1187.4 | 17.6 | -9.1 | -9.1 | 2.424", "45.0 | 108.3 | 1331.5 | 19.4 | -9.3 | -9.3 | 2.446", "47.5 | 110.1 | 1478.4 | 21.0 | -9.4 | -9.4 | 2.468", "50.0 | 111.1 | 1626.5 | 22.5 | -9.6 | -9.6 | 2.49", "52.5 | 111.5 | 1775.0 | 24.2 | -9.8 | -9.8 | 2.512", "55.0 | 111.5 | 1923.3 | 25.9 | -9.9 | -9.9 | 2.535", "57.5 | 110.7 | 2070.8 | 27.6 | -10.0 | -10.0 | 2.558", "60.0 | 109.0 | 2216.2 | 29.0 | -10.2 | -10.2 | 2.581"]}, "path_PBEsol_strain_percent_and_stress_GPa": "0.0 0.0; 1.0 1.99; 2.5 5.23; 5.0 11.2; 7.5 16.3; 10.0 20.5; 11.2 21.2; 12.5 22.4; 15.0 27.6; 17.5 34.9; 20.0 43.0; 22.5 51.6; 25.0 60.4; 27.5 68.6; 30.0 75.9; 32.5 83.1; 35.0 89.9; 37.5 96.1; 40.0 101.3; 42.5 105.6; 45.0 108.6; 47.5 110.6; 50.0 111.8; 52.5 112.3; 55.0 112.0; 57.5 110.7; 60.0 108.4", "path_RPBE_strain_percent_and_stress_GPa": "0.0 0.0; 1.0 1.8; 2.5 4.73; 5.0 10.1; 7.5 14.6; 10.0 18.2; 12.5 20.3; 15.0 25.2; 17.5 32.1; 20.0 39.5; 22.5 47.4; 25.0 55.4; 27.5 62.9; 30.0 69.5; 32.5 75.7; 35.0 81.6; 37.5 86.8; 40.0 91.2; 42.5 94.7; 45.0 97.1; 47.5 98.6; 50.0 99.4; 52.5 99.6; 55.0 99.2; 57.5 98.0; 60.0 96.0", "at_the_highest_stress_r2SCAN": {"space_group": "R-3m (166)", "stresses_xx_yy_zz_yz_xz_xy_GPa_tension_positive": [-0.01, -0.01, 111.5, 0.0, 0.0, 0.0], "bonds_in_the_cell_with_their_lengths_unstrained_and_here_ang": ["6 Nb–N: 2.19 to 2.54"], "structure": {"cell_ang": [[-1.394, -0.805, 3.917], [1.394, -0.805, 3.917], [0.0, 1.61, 3.917]], "atoms_ang": ["Nb 0.000 0.000 0.000", "N 0.000 0.000 5.875"]}}, "notes_on_the_results": {"doubts": ["In r²SCAN this structure is unstable, or nearly so, even with no load: its lowest phonon is 10.63i THz at q = (1, 0, 0), and its stiffness's least eigenvalue 65 GPa. So the values are those of a crystal that may distort only as far as its cell and symmetry allow.", "The peak is far out, so a distortion that the path forbids may well set in much earlier."]}, "run_times": ["r²SCAN relaxation of the crystal, in VASP, 2 runs (2 atoms): 108 to 236 s each on 16 vCPUs (AMD EPYC).", "r²SCAN relaxations along the path, in VASP, 2 runs (2 atoms): 1,088 to 1,238 s each on 16 vCPUs (AMD EPYC).", "r²SCAN single point at the peak, and a trial of moments, in VASP (2 atoms): 958 s on 16 vCPUs (AMD EPYC).", "r²SCAN phonons and stiffness of the unstrained crystal, in VASP (32 atoms): 1,717 s on 32 vCPUs (AMD EPYC).", "PBEsol relaxation of the crystal, in VASP (2 atoms): 36 s on 16 vCPUs (AMD EPYC).", "PBEsol relaxations along the path, in VASP (2 atoms): 689 s on 16 vCPUs (Intel Xeon).", "RPBE relaxation of the crystal, in VASP (2 atoms): 24 s on 16 vCPUs (AMD EPYC).", "RPBE relaxations along the path, in VASP (2 atoms): 797 s on 16 vCPUs (AMD EPYC)."]}